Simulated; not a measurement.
{"reaction": "RuO4 + Si(OH)(CH3)(OSiH3)2 → RuO3(OSi(CH3)(OSiH3)2)(OH)", "site": "Si(OH)(CH3)(OSiH3)2 stands for a silanol beside a methyl. The surface is a low-k SiOCH.", "what": "Addition across Ru=O. It breaks H–O, and makes Ru–O and H–O.", "about": "In area-selective deposition, unwanted growth often starts at a few sites or flaws of the surface that should stay bare. This is one first reaction at such a site, of a precursor, a fragment of one, an inhibitor, a co-reactant or a by-product. The second reactant is a small molecule that stands for one site of a surface, and its other groups only cap the bonds that would go on into the solid. It's free in the gas, so it lacks the solid's stiffness, crowding and neighbouring sites, and a cap that bends round and binds can set a value or a trend. Each molecule is taken as a monomer, though some dimerise, as many of Al's do. The entropies and rates are those of two free molecules, so they don't give a chance of sticking to a surface. The reaction was listed by rule, so the same pair may react faster in another way, and its molecules may never have been made. A complex may be held by a cap, and needn't be the lowest. Formulas show which atoms were joined at the start, and no multiple bonds.", "method": {"program": "PySCF 2.15.1, in Gaussian basis sets with density fitting. Elements beyond Kr have scalar-relativistic core potentials, and lighter ones no relativity.", "search": "The learned potential OrbMol-v2 searched each molecule's shapes, conformers and spins. It sought the path from random guesses with the bonds half made, and by drawing the free molecules together, and followed each saddle down on both sides. Isomers of one complex are taken to interconvert freely.", "structures": "The lowest few forms of each molecule and the lowest path's saddles were relaxed in ωB97X-D3(BJ), in def2-TZVP with def2-SVP on C and H. So were that path's intermediates, and the reactants' complex and the deepest one where the potential binds them by over 34 kJ/mol, in one whole spin. That functional also gave the harmonic vibrations (by finite differences), the dipoles, the Mayer bond orders and the Hirshfeld charges, whose free atoms are spherical, spin-restricted Hartree–Fock ones.", "energies": "Single points on those structures in def2-TZVPD, with no counterpoise correction. ωB97M-V is the main method, and each molecule has the spin that is lowest in it. Open shells are unrestricted, and so is a singlet saddle, pair's complex or molecule with a partly filled d shell, where ωB97X-D3(BJ) finds that lower. Those states were tested for stability only in that functional, from which the others start. The d⁰ molecules of Cr, Ru and Os were tested too, unless a doubt says otherwise, but are taken as open shells only where all four functionals prefer that by 8 kJ/mol or more, since exact exchange favours it. Other singlet molecules are restricted and untested. r²SCAN has no exact exchange, and usually puts barriers too low. Spin–orbit coupling is left out, but for the levels of free O, OH and halogen atoms, which are from separate first-order PBE0 runs in our DFT code.", "thermal_terms": "Ideal gases at 1 bar, of rigid rotors with unscaled harmonic vibrations, each in one conformer. The entropy of modes under about 100 cm⁻¹ is damped by Grimme's formula. All the methods share these terms.", "rates": "Transition-state theory from the free reactants over each saddle, with Eckart's tunnelling. That is in series with their meeting, as hard spheres 5 Å across, and with the products' parting, by detailed balance with such a meeting (or for a single product, with its falling apart at kT/h). They're forward rates, in the limit of high pressure, with any complex in a steady state. An error of 10 kJ/mol changes one eightfold at 300 °C. The shared entropies' error can be tenfold too, and isn't in the spread."}, "known_errors": ["Against measurements on small molecules, ωB97M-V missed three of our five marks. Its reaction enthalpies are off by 7 kJ/mol on average (8%) in 27 cases with no transition metal, which passed, and by 20 (24%) in 14 with one, which missed. Its 16 rates of abstraction are off threefold on average, which passed. Its 12 other rates are off twentyfold, and their changes between like cases by 106%, which missed. The worst are its only two of transition metals: Ti(NMe2)4 with NH3 is ten million times too slow, for no known reason, and Fe(CO)4 with H2, which changes spin, 20,000 times too fast. Its 20 activation energies are off by 7 kJ/mol (42%), which missed. In that order CCSD(T), which lacks that Ti case, is off by 6%, 16%, elevenfold, eightfold and 21%. Four more cases have no calculated rate. Nearly all the rates are of silanes and germanes, and none is of Mo, W, Ru, Rh or Ir, nor of an exchange between centres, a silylation, an addition to an oxo or a transfer of O.", "In 47 random cases with a rate, most of them small, a separate search from other random starts gave one over ten times higher in 1 (2%), by 300,000 times, and over ten times lower in 2.", "DFT refines only the potential's lowest saddle for a stage, unless that fails. ", "No site's model was checked against a measurement on a surface. So a small difference between two sites may be chance."], "molecules": {"RuO4": {"spin": "singlet", "charges_e": ["Ru +1.07"], "dipole_D": 0.0, "symmetry_number": 12}, "Si(OH)(CH3)(OSiH3)2": {"spin": "singlet", "reacting_bonds": ["H–O 0.96 Å, order 0.93"], "dipole_D": 0.54, "symmetry_number": 1}, "RuO3(OSi(CH3)(OSiH3)2)(OH)": {"spin": "singlet", "reacting_bonds": ["Ru–O 1.97 Å, order 0.72", "H–O 0.98 Å, order 0.93"], "charges_e": ["Ru +1.06"], "dipole_D": 1.15, "symmetry_number": 1}}, "the_parted_bond_in_the_product": "H–O 1.86 Å, order 0.02", "reaction_enthalpy_at_298_K_kJ_mol": {"ωB97M-V": 96.4, "PW6B95-D3(BJ)": 87.2, "PBE0-D3(BJ)": 92.8, "r²SCAN-D4": 79.7, "range": "16.7 kJ/mol, 19% of their mean size", "signs": "agree"}, "of_which_zero_point_kJ_mol": 8.3, "reaction_entropy_at_298_K_J_mol_K": -181.5, "ωB97M-V_reaction_free_energy_at_1_bar_kJ_mol": {"100 °C": 164.7, "200 °C": 183.6, "300 °C": 202.3, "400 °C": 221.0}, "paths": [{"whole_spin": "singlet", "tries": 176, "path": "The lowest found. A lower one may exist.", "stages": [{"saddle_between": "the reactants' complex and the product, by descents on the potential, whose saddle is like this one", "imaginary_mode_cm-1": "968i", "enthalpy_over_the_free_reactants_at_298_K_kJ_mol": {"ωB97M-V": 117.1, "PW6B95-D3(BJ)": 114.1, "PBE0-D3(BJ)": 108.9, "r²SCAN-D4": 95.6, "range": "21.5 kJ/mol, 20% of their mean size", "signs": "agree"}, "of_which_zero_point_kJ_mol": -4.3, "entropy_at_298_K_J_mol_K": -171.3, "parting": ["H–O 1.33 Å, order 0.30"], "forming": ["Ru–O 2.19 Å, order 0.52", "H–O 1.11 Å, order 0.63"], "charge_on_the_first_reactants_atoms_e": 0.16, "structure_Å": "Ru 0.00 0.00 0.00; O -0.27 0.73 1.46; O -1.42 -0.49 -0.98; O 1.30 0.65 -0.77; O 0.44 -1.55 0.36; C -0.07 4.01 0.58; H 0.42 3.43 1.38; H 0.67 4.22 -0.20; H -0.40 4.97 1.02; Si -1.52 3.10 -0.11; O -1.05 1.72 -0.85; H -1.65 0.58 -1.18; O -2.29 4.02 -1.22; Si -3.03 3.71 -2.66; H -3.61 2.34 -2.66; H -4.12 4.70 -2.85; H -2.05 3.82 -3.77; O -2.59 2.76 1.08; Si -4.16 3.16 1.32; H -4.97 2.90 0.09; H -4.69 2.34 2.43; H -4.28 4.60 1.67"}]}], "rates": {"°C": [100, 200, 300, 400], "log10_rate_constant_cm3_per_molecule_and_s": {"ωB97M-V": [-31.6, -28.2, -25.9, -24.3], "PW6B95-D3(BJ)": [-31.2, -27.9, -25.7, -24.1], "PBE0-D3(BJ)": [-30.5, -27.3, -25.2, -23.7], "r²SCAN-D4": [-28.6, -25.9, -24.0, -22.7], "range": [3.0, 2.3, 1.9, 1.6]}, "ωB97M-V_log10_chance_per_collision": [-22.0, -18.6, -16.4, -14.9], "ωB97M-V_limited_at_300_°C_by": "a saddle", "ωB97M-V_tunnelling_factor_at_the_highest_saddle": [1.8, 1.4, 1.3, 1.2]}, "doubts": ["Some of these results are doubtful; see the notes after them."], "notes_on_the_results": {"doubts": ["In ωB97X-D3(BJ) RuO3(OSi(CH3)(OSiH3)2)(OH) has a singlet form at least 104 kJ/mol lower, in which a new O–O bond has formed, so it may not last.", "RuO3(OSi(CH3)(OSiH3)2)(OH) also has a triplet, whose energy over the closed shell in kJ/mol is -19 in ωB97M-V, -3 in PW6B95-D3(BJ), -2 in PBE0-D3(BJ), +40 in r²SCAN-D4. Exact exchange favours such states, and the functionals don't all clearly prefer it, so every method's values are for the closed shell."]}, "run_times": ["search over shapes, conformers and spins, with the learned potential OrbMol-v2, 3 runs (5 to 22 atoms): 20 to 172 s each on 4 vCPUs (AMD EPYC, Intel Xeon).", "ωB97X-D3(BJ) relaxations and vibrations, and single points in four functionals, in PySCF, 3 runs (5 to 17 atoms): 175 to 1,691 s each on 8 vCPUs (AMD EPYC).", "ωB97X-D3(BJ) relaxations and vibrations, and single points in four functionals, in PySCF, 3 runs (22 atoms): 3,944 to 12,553 s each on 32 vCPUs (AMD EPYC).", "search for a reaction's path, with the learned potential OrbMol-v2, 2 runs (22 atoms): 641 s each on 16 vCPUs (AMD EPYC).", "ωB97X-D3(BJ) saddle search and vibrations, and single points in four functionals, in PySCF (22 atoms): 3,089 s on 32 vCPUs (AMD EPYC)."]}